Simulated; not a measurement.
{"reaction": "WH2Br3 + BH3 → WH3Br2 + BH2Br", "what": "Exchange of ligands in the gas: Br on W changes places with H on the B of BH3.", "about": "One reaction of two uncharged molecules in the gas. The first is a precursor for atomic layer or chemical vapour deposition, a fragment of one or the product of its earlier exchanges, and the other a co-reactant, etchant, by-product or radical that it may meet. Such reactions run where doses overlap, and are only analogues of those on a surface. The reaction was listed by rule, so the same pair may react faster in another way, and its molecules may never have been made. Each is taken as a monomer, though some, such as BH3 and many of Al's, dimerise. Formulas show which atoms are joined, and no multiple bonds.", "method": {"program": "PySCF 2.15.1, in Gaussian basis sets with density fitting. Elements beyond Kr have scalar-relativistic core potentials, and lighter ones no relativity.", "search": "The learned potential OrbMol-v2 searched each molecule's shapes, conformers and spins. It sought the path from random guesses with the bonds half made, and by drawing the free molecules together, and followed each saddle down on both sides. Isomers of one complex are taken to interconvert freely.", "structures": "The lowest few forms of each molecule and the lowest path's saddles were relaxed in ωB97X-D3(BJ), in def2-TZVP with def2-SVP on C and H. So were that path's intermediates, and the reactants' complex and the deepest one where the potential binds them by over 34 kJ/mol, in one whole spin. That functional also gave the harmonic vibrations (by finite differences), the dipoles, the Mayer bond orders and the Hirshfeld charges, whose free atoms are spherical, spin-restricted Hartree–Fock ones.", "energies": "Single points on those structures in def2-TZVPD, with no counterpoise correction. ωB97M-V is the main method, and each molecule has the spin that is lowest in it. Open shells are unrestricted, and so is a singlet saddle, pair's complex or molecule with a partly filled d shell, where ωB97X-D3(BJ) finds that lower. Those states were tested for stability only in that functional, from which the others start. The d⁰ molecules of Cr, Ru and Os were tested too, unless a doubt says otherwise, but are taken as open shells only where all four functionals prefer that by 8 kJ/mol or more, since exact exchange favours it. Other singlet molecules are restricted and untested. r²SCAN has no exact exchange, and usually puts barriers too low. Spin–orbit coupling is left out, but for the levels of free O, OH and halogen atoms, which are from separate first-order PBE0 runs in our DFT code.", "CCSD(T)": "On restricted Hartree–Fock orbitals with a frozen core, in def2-TZVPP, plus MP2's change on going to def2-QZVPP. It isn't extrapolated to a complete basis. Transition metals' outer s and p shells, and the d shells of Ga to Br and In to I, are correlated in these valence bases with no counterpoise correction, which overbinds their saddles and complexes (by up to 26 kJ/mol, or 39%, in a few tests in MP2).", "thermal_terms": "Ideal gases at 1 bar, of rigid rotors with unscaled harmonic vibrations, each in one conformer. The entropy of modes under about 100 cm⁻¹ is damped by Grimme's formula. All the methods share these terms.", "rates": "Transition-state theory from the free reactants over each saddle, with Eckart's tunnelling. That is in series with their meeting, as hard spheres 5 Å across, and with the products' parting, by detailed balance with such a meeting (or for a single product, with its falling apart at kT/h). They're forward rates, in the limit of high pressure, with any complex in a steady state. An error of 10 kJ/mol changes one eightfold at 300 °C. The shared entropies' error can be tenfold too, and isn't in the spread."}, "known_errors": ["Against measurements on small molecules, ωB97M-V missed three of our five marks. Its reaction enthalpies are off by 7 kJ/mol on average (8%) in 27 cases with no transition metal, which passed, and by 20 (24%) in 14 with one, which missed. Its 16 rates of abstraction are off threefold on average, which passed. Its 12 other rates are off twentyfold, and their changes between like cases by 106%, which missed. The worst are its only two of transition metals: Ti(NMe2)4 with NH3 is ten million times too slow, for no known reason, and Fe(CO)4 with H2, which changes spin, 20,000 times too fast. Its 20 activation energies are off by 7 kJ/mol (42%), which missed. In that order CCSD(T), which lacks that Ti case, is off by 6%, 16%, elevenfold, eightfold and 21%. Four more cases have no calculated rate. Nearly all the rates are of silanes and germanes, and none is of Mo, W, Ru, Rh or Ir, nor of an exchange between centres, a silylation, an addition to an oxo or a transfer of O.", "In 47 random cases with a rate, most of them small, a separate search from other random starts gave one over ten times higher in 1 (2%), by 300,000 times, and over ten times lower in 2.", "DFT refines only the potential's lowest saddle for a stage, unless that fails. "], "molecules": {"WH2Br3": {"spin": "doublet", "reacting_bonds": ["W–Br 2.41 Å, order 1.13"], "charges_e": ["W +0.35"], "dipole_D": 0.55, "symmetry_number": 1}, "BH3": {"spin": "singlet", "reacting_bonds": ["B–H 1.20 Å, order 0.98"], "charges_e": ["B +0.18"], "dipole_D": 0.0, "symmetry_number": 6}, "WH3Br2": {"spin": "doublet", "reacting_bonds": ["W–H 1.68 Å, order 0.96"], "charges_e": ["W +0.35"], "dipole_D": 0.26, "symmetry_number": 2}, "BH2Br": {"spin": "singlet", "reacting_bonds": ["B–Br 1.89 Å, order 1.34"], "charges_e": ["B +0.15"], "dipole_D": 0.66, "symmetry_number": 2}}, "reaction_enthalpy_at_298_K_kJ_mol": {"ωB97M-V": 23.2, "PW6B95-D3(BJ)": 30.1, "PBE0-D3(BJ)": 26.4, "r²SCAN-D4": 28.3, "CCSD(T)": 28.9, "range": "6.9 kJ/mol, 25% of their mean size", "signs": "agree"}, "of_which_zero_point_kJ_mol": 2.2, "reaction_entropy_at_298_K_J_mol_K": 11.3, "ωB97M-V_reaction_free_energy_at_1_bar_kJ_mol": {"100 °C": 18.4, "200 °C": 16.5, "300 °C": 14.5, "400 °C": 12.4}, "paths": [{"whole_spin": "doublet", "tries": 64, "path": "The lowest found. A lower one may exist.", "stages": [{"no_barrier": "On the potential the free reactants can fall together into the products' complex with no barrier. ωB97X-D3(BJ) single points at 20 places on that approach, from +9 to -93 kJ/mol over those molecules in their lowest spins, show none over 4 kJ/mol, though one between two of them wouldn't show, and that functional and basis tend to bind more than ωB97M-V does."}], "lowest_complexes_found": [{"what": "the reactants' complex", "enthalpy_over_the_free_reactants_at_298_K_kJ_mol": {"ωB97M-V": -113.1, "PW6B95-D3(BJ)": -131.1, "PBE0-D3(BJ)": -137.0, "r²SCAN-D4": -132.7, "range": "23.9 kJ/mol, 19% of their mean size", "signs": "agree"}, "entropy_at_298_K_J_mol_K": -167.4, "parting": ["W–Br 2.43 Å, order 1.14", "B–H 1.28 Å, order 0.62"], "forming": ["W–H 1.92 Å, order 0.32", "B–Br 3.69 Å, order 0.00"], "other_bonds_between_the_two": ["W–B 2.11 Å, order 0.61", "W–H 1.92 Å, order 0.32", "H–B 1.29 Å, order 0.61"], "charge_on_the_first_reactants_atoms_e": -0.06, "spin_on_them": 0.98}]}], "rates": {"no_saddle": "The methods enter only by the reaction's free energy, so their agreement says nothing of the rate's error.", "°C": [100, 200, 300, 400], "log10_rate_constant_cm3_per_molecule_and_s": {"ωB97M-V": [-12.2, -11.4, -10.8, -10.4], "PW6B95-D3(BJ)": [-13.1, -12.1, -11.5, -11.0], "PBE0-D3(BJ)": [-12.6, -11.7, -11.1, -10.7], "r²SCAN-D4": [-12.9, -11.9, -11.3, -10.8], "CCSD(T)": [-13.0, -12.0, -11.3, -10.9], "range": [0.9, 0.7, 0.7, 0.6]}, "ωB97M-V_log10_chance_per_collision": [-2.9, -2.2, -1.7, -1.4], "ωB97M-V_limited_at_300_°C_by": "the products' parting, so this is only a ceiling, and the need to line up can make the real rate far lower"}, "doubts": ["An open 5d shell has strong spin–orbit coupling, which is left out, and can move these energies by tens of kJ/mol."], "run_times": ["search over shapes, conformers and spins, with the learned potential OrbMol-v2, 4 runs (4 to 6 atoms): 12 to 17 s each on 4 vCPUs (AMD EPYC, Intel Xeon).", "ωB97X-D3(BJ) relaxations and vibrations, and single points in four functionals, in PySCF, 4 runs (6 atoms): 493 to 2,818 s each on 16 vCPUs (AMD EPYC).", "search for forms with the ligands in other places, with the learned potential OrbMol-v2, 2 runs (6 atoms): 22 to 25 s each on 4 vCPUs (AMD EPYC).", "ωB97X-D3(BJ) relaxations and vibrations, and single points in four functionals, in PySCF, 2 runs (4 atoms): 14 to 43 s each on 4 vCPUs (AMD EPYC).", "search for a reaction's path, with the learned potential OrbMol-v2 (10 atoms): 216 s on 16 vCPUs (AMD EPYC).", "ωB97X-D3(BJ) single points along a path, in PySCF (10 atoms): 829 s on 8 vCPUs (Intel Xeon).", "ωB97X-D3(BJ) relaxation of a complex, its vibrations, and single points in four functionals, in PySCF (10 atoms): 1,540 s on 8 vCPUs (AMD EPYC).", "CCSD(T) in a triple-zeta basis, and MP2 in that and a quadruple-zeta one, in PySCF, 2 runs (6 atoms): 1,275 to 3,387 s each on 16 vCPUs (AMD EPYC).", "CCSD(T) in a triple-zeta basis, and MP2 in that and a quadruple-zeta one, in PySCF, 2 runs (4 atoms): 5 to 48 s each on 4 vCPUs (AMD EPYC)."]}